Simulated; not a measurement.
{"property": "how strain changes a point defect's energies", "host": "3C-SiC", "formula": "SiC", "defect": "Sc on a site of Si", "symbol": "Sc_Si", "method": "Plane-wave PAW DFT, in a supercell of 256 sites with one k-point away from Γ, Gaussian smearing of 0.01 eV and no symmetry, at 0 K and without vibrations, dispersion or spin–orbit coupling. Each charge starts from its own lowest site, structure and spin, which a search of many sites, rebonded shapes and random moves had found in r²SCAN and HSE06, without strain. Other low shapes or spins were tried again here, and any that came lower was taken. HSE06 relaxed the atoms to 0.005 eV/Å without strain, and to 0.01 at each strain of the series. DD-r²SCAN and r²SCAN each moved the atoms again, without strain. Each method has its own lattice and elastic constants, and its cutoff's middle is 390 eV in HSE06, 450 eV in DD-r²SCAN and 450 eV in r²SCAN. DD-r²SCAN is a dielectric-dependent global hybrid on r²SCAN, whose 15.3% of exact exchange is the inverse of r²SCAN's optical permittivity. G₀W₀ gives only the slope of the host's gap, on r²SCAN's orbitals and lattice and among 6×6×6 k-points. Each relaxed cell was searched for lower electronic states, with an open shell's net spin held. A strained one starts from the unstrained structure and magnetic order, so another form may come lower under strain. Dipoles come from the stress less the perfect supercell's, averaged over the defect's own symmetry. Charged formation energies have Kumagai and Oba's correction, with r²SCAN's static permittivity and its slope in the strain. Their dipoles take the band edge's own slope, in place of the program's estimated offset.", "known_error": "Against measurements, and as a share of their mean size, HSE06 missed the volumes of 12 dopants in Si, Ge, GaAs and diamond by 20% on average, the pressure shifts of 16 levels in Si, Ge, GaAs and InP by 19%, and the traceless dipoles of 6 defects in Si and diamond by 26%, with every clear sign right. Most of those levels' shifts are largely the band's own. No other host was checked, and so no oxide or nitride.", "definitions": "Strain and stress are positive in tension. The conventional cell's a lies along x and its b in the plane of x and y, and tensors are listed as xx, yy, zz, yz, xz and xy. The elastic dipole is minus the formation energy's slope in the strain, with the atoms' chemical potentials fixed. The relaxation volume is that energy's slope in the pressure, where 1 Å³ is 6.24 meV/GPa. It's the crystal's change of volume at a fixed number of sites. An atom's listed neighbours are only its nearest, and may leave out bonds that are over about a tenth longer. A charged defect's values depend on where its electrons go, and have the Fermi level tied to the valence band's top unless they name the conduction band. Where a strain splits either edge, dipoles and slopes take its mean, while the series takes the highest valence state and the lowest conduction one. Under biaxial strain the crystal is a film on the named plane with a free face, and under uniaxial stress a bar along the named direction with free sides, both by linear elasticity. Slopes are for the printed orientation under each equivalent plane or direction. The series takes at each sign the one that lowers the energy most, as if the defect could turn. Each charge is oriented and turned by itself, so the difference of two charges' printed slopes needn't be a level's.", "notes": ["At the charge +1: Another spin lay close in the search, so the spin is uncertain."], "host_crystal": {"space_group": "F-43m", "a_b_c_Å": {"HSE06": [4.349, 4.349, 4.349], "DD-r²SCAN": [4.344, 4.344, 4.344], "r²SCAN": [4.357, 4.357, 4.357]}, "volume_per_atom_Å3": {"HSE06": 10.28, "DD-r²SCAN": 10.25, "r²SCAN": 10.34}, "bulk_modulus_GPa": {"HSE06": 232, "DD-r²SCAN": 235, "r²SCAN": 226}, "elastic_constants_in_HSE06_GPa": {"C11": 416, "C12": 140, "C44": 259}, "band_gap_eV": {"HSE06": 2.22, "DD-r²SCAN": 2.6, "r²SCAN": 1.72}, "gap_under_pressure_meV_per_GPa": {"HSE06": -2.6, "DD-r²SCAN": -1.9, "r²SCAN": -2.8, "G₀W₀": -0.7}, "dipole_to_add_per_unit_charge_for_the_conduction_band_in_HSE06_eV": [-0.6, -0.6, -0.6, 0.0, 0.0, 0.0]}, "states": [{"charge": 1, "net_spin_μB": 2, "structure_in_HSE06": {"point_group_within_0.04_Å": "mm2", "in_words": "One Sc has 4 C at 2.09 to 2.17 Å, and lies on a site of Si, which in the perfect crystal has 4 neighbours at a mean 1.88 Å. The host's other largest moves are C by 0.34 Å and C by 0.34 Å. The largest moments, in μB, are 0.43 on C, 0.43 on C and 0.28 on Sc.", "nearest_atoms_Å": ["Sc 0.00 0.00 0.00", "C -1.28 1.17 -1.17", "C -1.28 -1.17 1.17", "C 1.17 1.29 1.29", "C 1.17 -1.29 -1.29"]}, "Bader_charges_and_volumes_in_HSE06": "Sc +1.78 e and 9.5 Å³; the perfect host's C -2.86 e and 16.3 Å³; the perfect host's Si +2.86 e and 4.3 Å³", "elastic_dipole_eV": {"HSE06": [12.9, 13.6, 13.6, -0.4, 0.0, 0.0], "DD-r²SCAN": [13.1, 13.7, 13.7, -0.4, 0.0, 0.0], "r²SCAN": [12.6, 13.5, 13.5, -0.5, 0.0, 0.0]}, "relaxation_volume_Å3": {"HSE06": 9.2, "DD-r²SCAN": 9.2, "r²SCAN": 9.3}, "relaxation_volume_with_the_Fermi_level_at_the_conduction_band_Å3": {"HSE06": 8.8, "DD-r²SCAN": 8.9, "r²SCAN": 8.9}, "slopes_of_the_formation_energy": {"meV_per_%_of_biaxial_strain": {"(0 0 1), (0 1 0)": {"HSE06": -173, "DD-r²SCAN": -178, "r²SCAN": -174}, "(1 0 0)": {"HSE06": -185, "DD-r²SCAN": -189, "r²SCAN": -189}}, "meV_per_%_of_strain_under_uniaxial_stress": {"[1 1 0], [1 -1 0], [1 0 -1], [1 0 1]": {"HSE06": -91, "DD-r²SCAN": -94, "r²SCAN": -92}, "[0 1 1]": {"HSE06": -94, "DD-r²SCAN": -97, "r²SCAN": -96}, "[0 1 -1]": {"HSE06": -101, "DD-r²SCAN": -104, "r²SCAN": -105}}}}, {"charge": 0, "net_spin_μB": 1, "structure_in_HSE06": {"point_group_within_0.04_Å": "3m", "in_words": "One Sc has 4 C at 2.10 to 2.16 Å, and lies on a site of Si, which in the perfect crystal has 4 neighbours at a mean 1.88 Å. The host's other largest moves are C by 0.38 Å. The largest moments, in μB, are 0.45 on C and 0.13 on Sc.", "nearest_atoms_Å": ["Sc 0.00 0.00 0.00", "C -1.25 1.25 -1.13", "C -1.25 -1.13 1.25", "C 1.13 1.25 1.25", "C 1.25 -1.25 -1.25"]}, "Bader_charges_and_volumes_in_HSE06": "Sc +1.77 e and 9.3 Å³", "elastic_dipole_eV": {"HSE06": [13.7, 13.7, 13.7, -0.2, 0.2, 0.2], "DD-r²SCAN": [13.9, 13.9, 13.9, -0.2, 0.2, 0.2], "r²SCAN": [13.3, 13.3, 13.3, -0.2, 0.2, 0.2]}, "relaxation_volume_Å3": {"HSE06": 9.4, "DD-r²SCAN": 9.5, "r²SCAN": 9.4}, "slopes_of_the_formation_energy": {"meV_per_%_of_biaxial_strain": {"(0 0 1), (0 1 0), (1 0 0)": {"HSE06": -181, "DD-r²SCAN": -187, "r²SCAN": -180}}, "meV_per_%_of_strain_under_uniaxial_stress": {"[1 1 0], [0 1 -1], [1 0 1]": {"HSE06": -98, "DD-r²SCAN": -101, "r²SCAN": -97}, "[1 -1 0], [1 0 -1], [0 1 1]": {"HSE06": -94, "DD-r²SCAN": -97, "r²SCAN": -94}}}}, {"charge": -1, "net_spin_μB": 0, "structure_in_HSE06": {"point_group_within_0.04_Å": "-43m", "in_words": "One Sc has 4 C at 2.10 Å, and lies on a site of Si, which in the perfect crystal has 4 neighbours at a mean 1.88 Å.", "nearest_atoms_Å": ["Sc 0.00 0.00 0.00", "C -1.21 -1.21 1.21", "C 1.21 1.21 1.21", "C 1.21 -1.21 -1.21", "C -1.21 1.21 -1.21"]}, "Bader_charges_and_volumes_in_HSE06": "Sc +1.78 e and 9.1 Å³", "elastic_dipole_eV": {"HSE06": [14.7, 14.7, 14.7, 0.0, 0.0, 0.0], "DD-r²SCAN": [14.9, 14.9, 14.9, 0.0, 0.0, 0.0], "r²SCAN": [14.1, 14.1, 14.1, 0.0, 0.0, 0.0]}, "relaxation_volume_Å3": {"HSE06": 10.1, "DD-r²SCAN": 10.2, "r²SCAN": 10.0}, "relaxation_volume_with_the_Fermi_level_at_the_conduction_band_Å3": {"HSE06": 10.5, "DD-r²SCAN": 10.5, "r²SCAN": 10.5}, "slopes_of_the_formation_energy": {"meV_per_%_of_biaxial_strain": {"(0 0 1), (0 1 0), (1 0 0)": {"HSE06": -194, "DD-r²SCAN": -201, "r²SCAN": -191}}, "meV_per_%_of_strain_under_uniaxial_stress": {"[1 1 0], [1 -1 0], [1 0 -1], [0 1 1], [0 1 -1], [1 0 1]": {"HSE06": -103, "DD-r²SCAN": -106, "r²SCAN": -102}}}}], "levels": [{"transition": "(+1/0)", "notes": ["In r²SCAN it lies outside the gap."], "above_the_valence_band_eV": {"HSE06": 0.05, "DD-r²SCAN": 0.21, "r²SCAN": -0.17}, "growth_of_its_distance_from_the_valence_band_meV_per_GPa": {"HSE06": 1, "DD-r²SCAN": 2, "r²SCAN": 0}, "growth_of_its_distance_from_the_conduction_band_meV_per_GPa": {"HSE06": -4, "DD-r²SCAN": -3, "r²SCAN": -3}}, {"transition": "(0/-1)", "above_the_valence_band_eV": {"HSE06": 0.57, "DD-r²SCAN": 0.75, "r²SCAN": 0.29}, "growth_of_its_distance_from_the_valence_band_meV_per_GPa": {"HSE06": 4, "DD-r²SCAN": 4, "r²SCAN": 4}, "growth_of_its_distance_from_the_conduction_band_meV_per_GPa": {"HSE06": -7, "DD-r²SCAN": -6, "r²SCAN": -6}}], "agreement_of_the_methods": "Each of the defect's volumes and slopes has 3 methods. Of the 18 that aren't close to zero, they agree on every sign, and their range is a median 3% of the largest size. They agree on the order of the charges' volumes.", "series_in_HSE06": {"hydrostatic_pressure": {"volume_change_%": [-1.5, 0.0, 1.5], "pressure_GPa": [3.59, 0.0, -3.38], "band_gap_eV": [2.214, 2.224, 2.232], "charge_+1": {"change_in_formation_energy_meV": [201, 0, -198], "the_same_at_the_conduction_band_meV": [191, 0, -189], "mean_distance_from_Sc_to_its_4_nearest_C_Å": [2.118, 2.129, 2.14]}, "charge_0": {"change_in_formation_energy_meV": [207, 0, -203], "mean_distance_from_Sc_to_its_4_nearest_C_Å": [2.103, 2.114, 2.124]}, "charge_-1": {"change_in_formation_energy_meV": [222, 0, -218], "mean_distance_from_Sc_to_its_4_nearest_C_Å": [2.091, 2.102, 2.112]}, "(+1/0)_above_the_valence_band_eV": [0.055, 0.049, 0.044], "(0/-1)_above_the_valence_band_eV": [0.583, 0.567, 0.552]}, "biaxial_strain_on_(0 0 1)_unless_another_is_named": {"strain_%": [-2.0, -1.0, 0.0, 1.0, 2.0], "stress_GPa": [-9.89, -4.78, 0.0, 4.47, 8.65], "volume_change_per_unit_strain": 1.33, "band_gap_eV": [2.02, 2.123, 2.224, 2.052, 1.89], "rise_of_the_valence_top_beyond_its_mean_slope_meV": [89, 42, 0, 77, 153], "what_spin–orbit_coupling_would_add_to_that_rise_meV": [-1, -1, 0, -5, -6], "charge_+1": {"plane": ["(0 0 1)", "(0 0 1)", null, "(1 0 0)", "(1 0 0)"], "change_in_formation_energy_meV": [376, 200, 0, -119, -262], "the_same_at_the_conduction_band_meV": [172, 99, 0, -290, -596], "mean_distance_from_Sc_to_its_4_nearest_C_Å": [2.109, 2.119, 2.129, 2.138, 2.148]}, "charge_0": {"change_in_formation_energy_meV": [326, 172, 0, -190, -396], "mean_distance_from_Sc_to_its_4_nearest_C_Å": [2.095, 2.104, 2.114, 2.124, 2.133]}, "charge_-1": {"change_in_formation_energy_meV": [280, 148, 0, -277, -562], "mean_distance_from_Sc_to_its_4_nearest_C_Å": [2.083, 2.092, 2.102, 2.111, 2.12]}, "(+1/0)_above_the_valence_band_eV": [-0.001, 0.021, 0.049, -0.022, -0.085], "notes": ["At -2%, +1% and +2%, (+1/0) lies in the valence band, so the charge +1 isn't stable in the gap there, though the supercell holds it."], "(0/-1)_above_the_valence_band_eV": [0.522, 0.543, 0.567, 0.48, 0.402]}, "uniaxial_stress_along_[1 1 0]_unless_another_is_named": {"strain_%": [-1.0, 0.0, 1.0], "stress_GPa": [-5.02, 0.0, 4.76], "volume_change_per_unit_strain": 0.7, "band_gap_eV": [2.122, 2.224, 2.128], "rise_of_the_valence_top_beyond_its_mean_slope_meV": [70, 0, 40], "what_spin–orbit_coupling_would_add_to_that_rise_meV": [-6, 0, -4], "charge_+1": {"direction": ["[1 1 0]", null, "[0 1 -1]"], "change_in_formation_energy_meV": [152, 0, -65], "the_same_at_the_conduction_band_meV": [50, 0, -161], "mean_distance_from_Sc_to_its_4_nearest_C_Å": [2.124, 2.129, 2.133]}, "charge_0": {"direction": ["[1 -1 0]", null, "[1 1 0]"], "change_in_formation_energy_meV": [86, 0, -102], "mean_distance_from_Sc_to_its_4_nearest_C_Å": [2.108, 2.114, 2.119]}, "charge_-1": {"change_in_formation_energy_meV": [29, 0, -148], "mean_distance_from_Sc_to_its_4_nearest_C_Å": [2.097, 2.102, 2.106]}, "(+1/0)_above_the_valence_band_eV": [-0.016, 0.049, 0.012], "notes": ["At -1%, (+1/0) lies in the valence band, so the charge +1 isn't stable in the gap there, though the supercell holds it."], "(0/-1)_above_the_valence_band_eV": [0.51, 0.567, 0.522]}}, "run_times": ["r²SCAN relaxation and search for lower states of the perfect supercell, in the DFT code (256 atoms): 128 s on 8 vCPUs (AMD EPYC).", "r²SCAN relaxation, in the DFT code, 2 runs (256 atoms): 272 to 328 s each on 8 vCPUs (Intel Xeon).", "HSE06 relaxation and search for lower states of the perfect supercell, in the DFT code (256 atoms): 32 s on one H200.", "HSE06 relaxation, in the DFT code, 2 runs (256 atoms): 22 to 31 s each on one H100.", "HSE06 relaxation and search for lower states, in the DFT code, 3 runs (256 atoms): 28 to 36 s each on one H100.", "HSE06 relaxations and searches for lower states under strain of the perfect supercell, in the DFT code, 5 runs (256 atoms): 38 to 83 s each on one H200.", "HSE06 relaxations and searches for lower states under strain of the perfect supercell, in the DFT code (256 atoms): 48 s on one H100.", "HSE06 relaxations and searches for lower states under strain, in the DFT code, 3 runs (256 atoms): 163 to 174 s each on one H100.", "DD-r²SCAN relaxation and search for lower states of the perfect supercell, in the DFT code (256 atoms): 35 s on one H200.", "DD-r²SCAN relaxation and search for lower states, in the DFT code, 3 runs (256 atoms): 36 to 57 s each on one H100.", "r²SCAN relaxation and search for lower states, in the DFT code, 3 runs (256 atoms): 156 to 314 s each on 8 vCPUs (AMD EPYC)."]}